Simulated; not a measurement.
{"material": "amorphous Ge₂₀S₅₃.₆Se₂₆.₄", "family": "chalcogenide glasses", "design": {"Ge": 20, "As": 0, "Sb": 0, "Si": 0, "Ga": 0, "chalcogens": {"S": 67, "Se": 33}}, "nominal_atomic_percent": {"Ge": 20, "S": 53.6, "Se": 26.4}, "method": "One small cell of this glass, which a learned potential quenched from the melt. r²SCAN-D3 in the DFT code relaxed the atoms without spin, in a cell whose volume the potential had set, and HSE06 was run on the result. A gap lies between a cell's highest filled and lowest empty levels at Γ. The gap without tail states leaves about four orbitals per hundred atoms out of each band. The formation energy is from the elements' crystals, with no correction. The quench is many orders of magnitude faster than any real melt's, and the glass has no hydrogen or pores, so a deposited film may be denser or lighter. This composition may crystallise or unmix when it is really melted. In tests r²SCAN-D3 lowered the potential's resting cells by 20 to 75 meV/atom, so the potential's structures are approximate.", "check_against_measurements": "None of these values has been checked against measurements.", "atoms_in_the_cell": {"Ge": 16, "S": 43, "Se": 21}, "shows_crystalline_order": false, "formation_energy_ev_per_atom": -0.12, "r2scan_gap_ev": 1.851, "r2scan_gap_without_tail_states_ev": 2.184, "hse06_gap_ev": 2.551, "hse06_gap_without_tail_states_ev": 2.904, "relaxation": {"converged": true, "steps": 17, "energy_change_ev": -2.603, "largest_force_left_ev_per_angstrom": 0.069}, "structure_from_the_learned_potential": {"cubic_cell_side_angstrom": 13.487, "positions_angstrom": {"Ge": [[3.13, 3.643, 0.044], [9.561, 8.466, 3.355], [8.596, 11.304, 3.21], [11.615, 10.881, 7.333], [0.551, 13.278, 6.945], [7.752, 0.908, 1.862], [3.421, 13.477, 8.477], [2.545, 5.992, 6.604], [2.401, 9.678, 1.35], [6.011, 4.504, 11.984], [13.391, 3.408, 6.488], [4.312, 1.206, 2.216], [10.579, 4.776, 7.985], [13.376, 11.315, 0.296], [3.094, 8.033, 4.532], [10.471, 8.128, 6.801]], "S": [[9.539, 3.351, 6.592], [1.362, 12.82, 13.007], [6.154, 7.598, 10.294], [3.946, 5.278, 12.239], [3.465, 10.115, 5.355], [1.644, 12.14, 8.522], [3.383, 4.365, 2.17], [10.765, 10.944, 10.478], [0.589, 4.112, 11.052], [7.625, 12.208, 1.406], [12.786, 11.877, 5.725], [12.763, 2.878, 4.389], [11.865, 0.688, 12.527], [7.708, 2.0, 13.377], [6.223, 1.66, 3.287], [6.061, 9.216, 11.559], [10.253, 0.376, 4.172], [8.604, 12.849, 4.832], [5.201, 12.452, 9.415], [9.597, 10.182, 6.656], [4.416, 6.499, 5.482], [12.28, 5.076, 11.013], [13.103, 4.641, 3.361], [10.644, 7.135, 4.8], [3.893, 0.536, 6.333], [2.891, 1.727, 9.815], [2.832, 2.637, 3.149], [0.096, 0.143, 11.582], [0.527, 10.481, 2.262], [11.405, 12.297, 9.059], [2.071, 0.438, 5.393], [1.168, 7.2, 5.306], [9.223, 7.193, 1.534], [12.557, 5.377, 7.158], [7.979, 9.722, 11.988], [6.079, 2.752, 10.594], [7.595, 9.409, 3.855], [9.76, 1.623, 2.629], [4.179, 9.622, 7.212], [3.303, 7.871, 2.315], [13.294, 9.59, 12.347], [3.991, 11.278, 1.153], [6.964, 3.838, 0.445]], "Se": [[1.845, 8.829, 12.658], [7.536, 6.183, 11.251], [4.151, 1.496, 13.377], [11.471, 4.492, 1.843], [6.691, 12.416, 7.784], [12.548, 8.771, 7.808], [8.555, 10.969, 10.216], [6.867, 1.172, 7.103], [10.763, 10.435, 2.794], [11.32, 6.699, 1.067], [11.359, 12.523, 0.478], [0.783, 3.436, 13.163], [9.244, 6.727, 8.264], [3.591, 12.512, 2.926], [8.929, 1.817, 8.058], [10.821, 3.669, 10.088], [2.666, 6.711, 8.865], [2.416, 9.016, 8.421], [2.259, 3.661, 6.667], [4.435, 3.181, 9.188], [12.701, 1.555, 7.825]]}}, "structure_relaxed_by_dft": {"cubic_cell_side_angstrom": 13.487, "positions_angstrom": {"Ge": [[3.101, 3.524, 13.347], [9.537, 8.37, 3.451], [8.733, 11.286, 3.314], [11.323, 10.723, 7.504], [0.334, 13.341, 7.221], [7.891, 1.058, 1.884], [3.392, 0.034, 8.479], [2.375, 6.183, 6.285], [2.646, 9.66, 1.05], [6.105, 4.487, 11.959], [13.287, 3.479, 6.705], [4.395, 1.038, 1.892], [10.487, 4.688, 8.415], [0.017, 11.298, 0.237], [3.216, 8.094, 4.254], [10.249, 7.963, 6.948]], "S": [[9.693, 3.252, 6.865], [1.25, 12.92, 12.765], [6.413, 7.739, 10.307], [4.041, 5.263, 12.325], [3.654, 10.148, 5.114], [1.513, 12.314, 8.807], [3.204, 3.995, 2.054], [10.149, 10.365, 10.54], [0.392, 4.701, 11.147], [8.114, 12.372, 1.443], [12.439, 12.034, 6.061], [12.387, 2.937, 4.717], [11.736, 0.564, 12.858], [8.021, 1.866, 13.269], [6.154, 1.808, 3.037], [5.598, 9.256, 11.387], [10.263, 0.337, 4.155], [8.72, 12.766, 4.997], [5.196, 12.498, 9.309], [9.309, 9.989, 6.854], [4.364, 6.488, 5.261], [11.94, 5.108, 11.563], [0.065, 4.097, 3.429], [10.064, 6.87, 5.01], [3.642, 0.096, 6.248], [2.931, 1.923, 9.602], [2.632, 2.138, 2.739], [13.136, 13.42, 11.539], [0.934, 10.529, 2.139], [11.177, 11.758, 9.493], [1.734, 0.687, 5.673], [1.168, 7.472, 4.92], [9.632, 7.14, 1.591], [12.516, 5.328, 7.686], [7.116, 10.407, 12.214], [6.258, 3.029, 10.244], [7.539, 9.409, 3.576], [9.488, 1.976, 3.166], [4.278, 9.682, 7.009], [3.62, 7.931, 2.075], [13.345, 9.507, 12.399], [4.115, 11.258, 0.497], [7.504, 3.829, 0.133]], "Se": [[2.011, 8.966, 12.335], [7.503, 6.388, 11.681], [4.354, 1.504, 13.062], [12.375, 4.648, 1.671], [6.436, 12.673, 7.465], [12.417, 8.646, 7.605], [8.161, 11.512, 10.668], [7.051, 1.4, 7.38], [10.899, 10.301, 3.204], [11.831, 6.937, 1.472], [11.319, 12.15, 0.548], [0.993, 2.951, 12.417], [9.221, 6.665, 8.638], [4.507, 12.22, 2.451], [9.382, 1.427, 8.046], [10.635, 3.586, 10.532], [2.541, 6.879, 8.538], [2.502, 9.216, 8.237], [2.111, 3.836, 6.272], [4.464, 3.391, 9.015], [12.806, 1.733, 8.256]]}}, "run_times": ["a learned potential's quench at 0.5 K/ps in LAMMPS, 4 melts to a run, 4 runs (399 to 401 atoms): 4,703 to 6,711 s each on 4 vCPUs (AMD EPYC).", "a learned potential's quench of 6 small cells in LAMMPS (80 atoms): 237 s on 4 vCPUs (AMD EPYC).", "r²SCAN-D3 relaxation, 6 runs (79 to 80 atoms): 80 to 629 s each on 16 vCPUs (AMD EPYC, Intel Xeon).", "r²SCAN-D3 single point, 6 runs (79 to 80 atoms): 7 to 23 s each on 16 vCPUs (AMD EPYC, Intel Xeon).", "HSE06 single point, 6 runs (79 to 80 atoms): 24 to 64 s each on 16 vCPUs (AMD EPYC, Intel Xeon)."]}